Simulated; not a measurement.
{"series": "Ordered monolayers: R = undecyl; bare NiAl(110); 4.33 molecules per nm²", "what_changes": "the head", "about": "These values are gathered from the members' own records, and the series may have further members that aren't given here. A pair of members is compared in the methods that have both. The methods disagree on it if two put it in opposite orders, each by more than any stated margin, and it's otherwise too close to tell if one is within that margin. Signs are counted likewise. A percentage is null where the mean size is within the margin. Agreement between methods doesn't show that they're right.", "quantities": [{"quantity": "the energy of the equation, per molecule, in eV", "methods_and_checks": ["Plane-wave PAW DFT in VASP 6.6.1, at 0 K with no vibrations. rev-vdW-DF2 relaxed the structures, and r²SCAN+rVV10, optB88-vdW and BEEF-vdW are single points on those. These calculations missed our marks against measured monolayers, as their changes of work function are off by 69 to 87%, mostly too negative, and their energies are unchecked. A second, harder search of 55 random layers found a packing over 0.1 eV lower for 3 of them, by up to 0.3 eV (16%). It moved their changes of work function, which depend strongly on the packing, by about 0.14 eV (12%) on average, and by up to 1.6 eV."], "members": [{"member": "R–COOH → RCOO* + ½ H₂", "rev-vdW-DF2": -2.38, "r²SCAN+rVV10": -2.34, "optB88-vdW": -2.9, "BEEF-vdW": -2.12}, {"member": "R–PO(OH)₂ → RPO₃H* + ½ H₂", "rev-vdW-DF2": -3.2, "r²SCAN+rVV10": -3.24, "optB88-vdW": -3.75, "BEEF-vdW": -2.83}, {"member": "R–SH → RS* + ½ H₂", "rev-vdW-DF2": -2.0, "r²SCAN+rVV10": -2.06, "optB88-vdW": -2.35, "BEEF-vdW": -1.39}], "agreement": {"margin": 0.1, "all methods": {"on_each_member's_sign": {"agree": 3, "disagree": 0}, "on_each_pair's_order": {"agree": 3, "disagree": 0}}, "r²SCAN+rVV10 against rev-vdW-DF2": {"on_each_member's_sign": {"agree": 3, "disagree": 0}, "on_each_pair's_order": {"agree": 3, "disagree": 0}, "mean_difference": -0.02, "mean_absolute_difference_as_percent_of_the_mean_size": 1.8, "mean_absolute_difference_in_changes_between_members_as_percent_of_their_mean_size": 8.3}, "optB88-vdW against rev-vdW-DF2": {"on_each_member's_sign": {"agree": 3, "disagree": 0}, "on_each_pair's_order": {"agree": 3, "disagree": 0}, "mean_difference": -0.473, "mean_absolute_difference_as_percent_of_the_mean_size": 18.7, "mean_absolute_difference_in_changes_between_members_as_percent_of_their_mean_size": 16.7}, "BEEF-vdW against rev-vdW-DF2": {"on_each_member's_sign": {"agree": 3, "disagree": 0}, "on_each_pair's_order": {"agree": 3, "disagree": 0}, "mean_difference": 0.413, "mean_absolute_difference_as_percent_of_the_mean_size": 16.4, "mean_absolute_difference_in_changes_between_members_as_percent_of_their_mean_size": 29.2}}}, {"quantity": "the change of work function, in eV", "methods_and_checks": ["Plane-wave PAW DFT in VASP 6.6.1, at 0 K with no vibrations. rev-vdW-DF2 relaxed the structures, and r²SCAN+rVV10, optB88-vdW and BEEF-vdW are single points on those. These calculations missed our marks against measured monolayers, as their changes of work function are off by 69 to 87%, mostly too negative, and their energies are unchecked. A second, harder search of 55 random layers found a packing over 0.1 eV lower for 3 of them, by up to 0.3 eV (16%). It moved their changes of work function, which depend strongly on the packing, by about 0.14 eV (12%) on average, and by up to 1.6 eV."], "members": [{"member": "R–COOH → RCOO* + ½ H₂", "rev-vdW-DF2": -1.74, "r²SCAN+rVV10": -1.9, "optB88-vdW": -1.71, "BEEF-vdW": -1.66}, {"member": "R–PO(OH)₂ → RPO₃H* + ½ H₂", "rev-vdW-DF2": -1.89, "r²SCAN+rVV10": -2.01, "optB88-vdW": -1.88, "BEEF-vdW": -1.84}, {"member": "R–SH → RS* + ½ H₂", "rev-vdW-DF2": -1.23, "r²SCAN+rVV10": -1.35, "optB88-vdW": -1.2, "BEEF-vdW": -1.14}], "agreement": {"margin": 0.3, "all methods": {"on_each_member's_sign": {"agree": 3, "disagree": 0}, "on_each_pair's_order": {"agree": 2, "disagree": 0, "too_close_to_tell": 1}}, "r²SCAN+rVV10 against rev-vdW-DF2": {"on_each_member's_sign": {"agree": 3, "disagree": 0}, "on_each_pair's_order": {"agree": 2, "disagree": 0, "too_close_to_tell": 1}, "mean_difference": -0.133, "mean_absolute_difference_as_percent_of_the_mean_size": 8.2, "mean_absolute_difference_in_changes_between_members_as_percent_of_their_mean_size": 6.1}, "optB88-vdW against rev-vdW-DF2": {"on_each_member's_sign": {"agree": 3, "disagree": 0}, "on_each_pair's_order": {"agree": 2, "disagree": 0, "too_close_to_tell": 1}, "mean_difference": 0.0233, "mean_absolute_difference_as_percent_of_the_mean_size": 1.4, "mean_absolute_difference_in_changes_between_members_as_percent_of_their_mean_size": 3.0}, "BEEF-vdW against rev-vdW-DF2": {"on_each_member's_sign": {"agree": 3, "disagree": 0}, "on_each_pair's_order": {"agree": 2, "disagree": 0, "too_close_to_tell": 1}, "mean_difference": 0.0733, "mean_absolute_difference_as_percent_of_the_mean_size": 4.5, "mean_absolute_difference_in_changes_between_members_as_percent_of_their_mean_size": 6.1}}}]}